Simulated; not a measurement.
{"subject": "Diffusion of the Si interstitial along the (211) twin boundary of WSi2 (C11b)", "series": ["Interstitials diffusing along the (211) twin boundary of WSi2 (C11b), in which the moving element changes", "Diffusion of the Si interstitial along grain boundaries of WSi2 (C11b), in which the boundary changes"], "method": "Plane-wave PAW r²SCAN, at a cutoff of 330 eV, with no spin–orbit coupling, zero-point energy, tunnelling or entropy. The periodic cell has 162 sites and one defect, 8.4 Å from its images. Its size is fixed, as are the atoms at its second boundary, 12.9 Å away. The perfect crystal's cell has 81 sites, and meshes that are about as dense. The perfect crystal's lowest form was also relaxed in r²SCAN in a cell of 432 sites. That changes its lowest energy by -0.65 eV in r²SCAN, -0.46 eV in PBEsol and -0.41 eV in RPBE, and the segregation energies count from there. The perfect crystal's barriers are still the smaller cell's. A learned potential proposed the defect's forms and the hops between them, some of several atoms at once, within about 4.5 Å of the boundary. An optimiser of ours then relaxed on r²SCAN's forces the forms that might be lowest, and the forms and saddles of the lowest routes, aiming at 0.03 eV/Å, on 4 k-points and with a Gaussian smearing of 0.25 eV. Those runs had no spin. Each relaxed hop was traced from end to end, in steps that move no atom by more than about 1 Å, so a short one may have no points but its ends and its top. No frequencies were calculated. Each energy is a single point on 27 k-points, with a search for lower electronic states, extrapolated from a smearing of 0.15 eV. There the program solves a few k-points and interpolates to the rest, and the search's trials take a coarser mesh. The other methods are such single points on r²SCAN's deciding structures, on 27 k-points, scaled to their own volume of WSi2: PBEsol (330 eV, lengths × 0.9988) and RPBE (330 eV, lengths × 1.011). Lengths, charges and moments are r²SCAN's. A route is a chain of hops that carries the defect on without end, at least partly along the named direction, and its migration barrier is its highest point over that defect's lowest form. Forms with Si on the other element's site, beside an extra atom of that, were sought too, and a barrier counts from one if it's lowest. Hops to them weren't sought systematically, though any that turned up count, and that atom wasn't followed away. The clean boundary has the crystal's composition, and a strongly bound defect may mean that a real one doesn't. Each migration barrier counts from the lowest state in its own cell, so where the boundary binds the mover it can have a higher one than the crystal and still carry more.", "known_errors": "In random cases without a gap, a second search, twice as hard and on another potential, changed the easiest direction's value by 0.03 eV on average (2% of the mean value), and by over 0.1 eV in 4 of 32, and the other direction's by 0.02 eV on average (1% of the mean value), and by over 0.1 eV in 3 of 32. In tests, mostly of metals' grain boundaries, a new search in a cell of about twice the area changed the easiest direction's value by 0.15 eV on average (8% of the mean value), and by over 0.1 eV in 7 of 12, and the other direction's by 0.13 eV on average (6% of the mean value), and by over 0.1 eV in 3 of 11. One ordered boundary or interface at 0 K isn't a real one, which is more disordered and has many routes. In MoSi2 and WSi2 a defect's energy can converge slowly with the cell's size. So a weak binding's sign may differ at a lower coverage. ", "lab_check": "Too few measurements could be compared to pass or fail our migration barriers in conducting compounds. The mean error of r²SCAN was 1.56 eV for 3 loosely measured activation energies of guests in films of TiN (205% of their size, with all of ours too high). Such measurements disagree widely, and a film may have open gaps between its grains.", "clean_boundary": {"method": "r²SCAN", "crystal": "C11b", "disorientation_deg": 42.16, "energy_J_m2": 1.596, "excess_volume_A": 0.22, "work_of_separation_J_m2": 3.33, "roomiest_hole_radius_A": 2.23, "roomiest_hole_radius_in_the_bulk_A": 1.74, "repeat_in_coincidence_cells": 1, "found_by": "A search of 1,173 trials on interatomic potentials, ranked by the learned PET-MAD, varied the grains' slide, the boundary's number of atoms and its repeat, at the crystal's composition. r²SCAN relaxed the lowest candidates, and this is the lowest of those that ended soundly, or the simplest that ties with it."}, "in_the_perfect_crystal": [{"defect": "the Si interstitial", "searched": {"PET-MAD": {"starts": 91, "forms": 2, "paths": 101}, "r²SCAN": {"forms": 1, "paths": 1, "further_tops_looked_at": 4}}, "forms": [{"form": "A", "atoms_between_sites": ["Si"], "Si_atom_farthest_off_a_site": {"neighbours_A": {"Si": [2.17, 2.17, 2.17, 2.17], "W": [2.53, 2.53, 2.53, 2.53]}, "next_atom_beyond_those_A": 3.62, "Voronoi_volume_A3": 10.6, "from_the_nearest_Si_site_A": 1.74}, "host_atoms_well_off_their_sites": 1, "over_the_lowest_form_eV": {"r²SCAN": 0.0}}], "main_hops": [{"hop": 1, "between_forms": ["A", "A"], "atoms_that_move_A": [["Si", 1.36], ["Si", 1.36]], "Si_at_the_top": {"neighbours_A": {"Si": [2.22, 2.23, 2.23, 2.34], "W": [2.41, 2.41, 2.52]}, "next_atom_beyond_those_A": 3.05, "Voronoi_volume_A3": 11.7}, "top_over_its_two_ends_eV": {"r²SCAN": [0.44, 0.44]}, "top_over_the_lowest_form_eV": {"r²SCAN": 0.44}}], "lowest_route_in_any_direction": {"hops_in_a_repeat": 1, "repeat_A": 3.21, "highest_hop": 1, "migration_barrier_eV": {"r²SCAN": 0.44, "PBEsol": 0.43, "RPBE": 0.4}}}], "at_the_boundary": [{"defect": "the Si interstitial", "searched": {"PET-MAD": {"starts": 241, "forms": 14, "paths": 118}, "r²SCAN": {"forms": 6, "paths": 3, "further_tops_looked_at": 2}}, "forms": [{"form": "A", "atoms_between_sites": ["Si", "Si"], "Si_atom_farthest_off_a_site": {"height_A": 1.06, "neighbours_A": {"Si": [2.13, 2.41, 2.49, 2.64, 2.7, 2.8], "W": [2.37, 2.48, 2.7, 2.86]}, "next_atom_beyond_those_A": 3.22, "Voronoi_volume_A3": 12.3, "from_the_nearest_Si_site_A": 1.09, "Bader_charge_e": 0.37}, "host_atoms_well_off_their_sites": 2, "over_the_lowest_form_eV": {"r²SCAN": 0.0}}, {"form": "B", "atoms_between_sites": ["Si", "Si", "Si", "Si"], "Si_atom_farthest_off_a_site": {"height_A": 1.39, "neighbours_A": {"Si": [2.31, 2.35, 2.36, 2.4], "W": [2.42, 2.57, 2.7, 2.88]}, "next_atom_beyond_those_A": 3.03, "Voronoi_volume_A3": 13.1, "from_the_nearest_Si_site_A": 1.49, "Bader_charge_e": -0.09}, "host_atoms_well_off_their_sites": 3, "over_the_lowest_form_eV": {"r²SCAN": 0.67}}, {"form": "C", "atoms_between_sites": ["Si"], "Si_atom_farthest_off_a_site": {"height_A": 0.0, "neighbours_A": {"Si": [2.22, 2.22, 2.24, 2.41, 2.41], "W": [2.5, 2.62, 2.62, 2.86, 2.86]}, "next_atom_beyond_those_A": 3.22, "Voronoi_volume_A3": 11.4, "from_the_nearest_Si_site_A": 1.94}, "host_atoms_well_off_their_sites": 1, "over_the_lowest_form_eV": {"r²SCAN": 0.74}}, {"form": "D", "atoms_between_sites": ["Si", "Si", "Si"], "Si_atom_farthest_off_a_site": {"height_A": 0.24, "neighbours_A": {"Si": [2.29, 2.29, 2.34, 2.36, 2.6], "W": [2.43, 2.58, 2.68]}, "next_atom_beyond_those_A": 2.94, "Voronoi_volume_A3": 12.2, "from_the_nearest_Si_site_A": 1.73, "Bader_charge_e": -0.27}, "host_atoms_well_off_their_sites": 3, "over_the_lowest_form_eV": {"r²SCAN": 1.19}}, {"form": "E", "atoms_between_sites": ["Si", "Si", "Si", "W"], "Si_atom_farthest_off_a_site": {"height_A": 0.68, "neighbours_A": {"Si": [2.33, 2.38, 2.53, 2.61, 2.81], "W": [2.41, 2.51, 2.7]}, "next_atom_beyond_those_A": 3.05, "Voronoi_volume_A3": 13.8, "from_the_nearest_Si_site_A": 1.92, "Bader_charge_e": -0.09}, "host_atoms_well_off_their_sites": 3, "over_the_lowest_form_eV": {"r²SCAN": 1.91}}, {"form": "F", "antisites": ["Si on W"], "atoms_between_sites": ["Si", "Si", "Si", "W"], "Si_atom_farthest_off_a_site": {"height_A": 2.1, "neighbours_A": {"Si": [2.27, 2.43, 2.47, 2.52, 2.54, 2.62, 2.72], "W": [2.36, 2.82, 2.92]}, "next_atom_beyond_those_A": 3.64, "Voronoi_volume_A3": 12.7, "from_the_nearest_Si_site_A": 1.98}, "host_atoms_well_off_their_sites": 5, "over_the_lowest_form_eV": {"r²SCAN": 2.72}}], "main_hops": [{"hop": 1, "between_forms": ["A", "B"], "atoms_that_move_A": [["Si", 1.02], ["Si", 0.97], ["Si", 0.85]], "Si_at_the_top": {"height_A": 0.72, "neighbours_A": {"Si": [2.26, 2.32, 2.4], "W": [2.35, 2.59, 2.63]}, "next_atom_beyond_those_A": 2.95, "Voronoi_volume_A3": 14.2, "Bader_charge_e": -0.06}, "top": "Its higher end, as no barrier was found between the two.", "top_over_its_two_ends_eV": {"r²SCAN": [0.67, 0.0]}, "top_over_the_lowest_form_eV": {"r²SCAN": 0.67}}, {"hop": 2, "between_forms": ["A", "B"], "atoms_that_move_A": [["Si", 1.76], ["Si", 1.55]], "Si_at_the_top": {"height_A": 0.78, "neighbours_A": {"Si": [2.13, 2.34, 2.63], "W": [2.33, 2.42, 2.67]}, "next_atom_beyond_those_A": 2.91, "Voronoi_volume_A3": 13.5}, "top_over_its_two_ends_eV": {"r²SCAN": [0.97, 0.3]}, "top_over_the_lowest_form_eV": {"r²SCAN": 0.97}}], "lowest_route_along_[1-20]": {"hops_in_a_repeat": 2, "repeat_A": {"[1-20]": 2.15, "[21-5]": 3.97}, "highest_hop": 2, "migration_barrier_eV": {"r²SCAN": 0.97, "PBEsol": 1.03, "RPBE": 0.93}}, "lowest_route_along_[21-5]": {"hops_in_a_repeat": 2, "repeat_A": {"[1-20]": 2.15, "[21-5]": 3.97}, "highest_hop": 2, "migration_barrier_eV": {"r²SCAN": 0.97, "PBEsol": 1.03, "RPBE": 0.93}}}], "result": {"in the perfect crystal": {"migration_barrier_eV": {"r²SCAN": 0.44, "PBEsol": 0.43, "RPBE": 0.4}}, "along [1-20]": {"migration_barrier_eV": {"r²SCAN": 0.97, "PBEsol": 1.03, "RPBE": 0.93}}, "along [21-5]": {"migration_barrier_eV": {"r²SCAN": 0.97, "PBEsol": 1.03, "RPBE": 0.93}}, "segregation_energy_eV_negative_if_bound": {"r²SCAN": -3.85, "PBEsol": -3.98, "RPBE": -3.81}, "easiest_top_over_the_lowest_state_in_the_perfect_crystal_eV": {"r²SCAN": -2.88, "PBEsol": -2.95, "RPBE": -2.88}, "easiest_direction_less_the_perfect_crystal_eV": {"r²SCAN": 0.53, "PBEsol": 0.6, "RPBE": 0.53}, "agreement": "The methods agree on the sign. In r²SCAN, PBEsol and RPBE the migration barrier is higher along the boundary. They span 0.07 eV, or 12% of the largest.", "with_the_segregation_energy_counted": {"about": "That difference plus the segregation energy is the change in the activation energy of the flux that this defect carries, while it's dilute and in equilibrium with the perfect crystal. A strongly bound one soon fills its sites, and then gains less. Another defect may carry more.", "easiest_direction_less_the_perfect_crystal_eV": {"r²SCAN": -3.32, "PBEsol": -3.38, "RPBE": -3.28}, "agreement": "The methods agree on the sign. In r²SCAN, PBEsol and RPBE that flux has a lower activation energy along the boundary. They span 0.10 eV, or 3% of the largest."}, "log10_rates": {"about": "The common logarithm of (kT/h) exp(−E/kT), per second, with that migration barrier as E. The prefactor is assumed, and entropies and correlation are left out, so it may be off by a few powers of ten. It's for a defect that is already there.", "at_100_C": {"easiest direction": {"r²SCAN": -0.2, "PBEsol": -1.0, "RPBE": 0.3, "spread": 1.3}, "perfect crystal": {"r²SCAN": 6.9, "PBEsol": 7.1, "RPBE": 7.5, "spread": 0.6}}, "at_400_C": {"easiest direction": {"r²SCAN": 5.9, "PBEsol": 5.4, "RPBE": 6.2, "spread": 0.8}, "perfect crystal": {"r²SCAN": 9.9, "PBEsol": 9.9, "RPBE": 10.2, "spread": 0.3}}}}, "structures": {"of": "the Si interstitial, at the boundary, relaxed in r²SCAN", "cell_A": [[9.3358, 3.9674, 0.0], [-2.8725, 7.9348, 0.0], [0.0, 0.0, 25.8618]], "boundary_at_z_A": 12.93, "symbols": "W W W W W W W W W Si Si Si Si Si Si Si Si Si Si Si Si Si Si Si Si Si Si W W W W W W W W W W W W W W W W W W W W W W W W W W W W W W W W W W W W W W W W W W W W W Si Si Si Si Si Si Si Si Si Si Si Si Si Si Si Si Si Si Si Si Si Si Si Si Si Si Si Si Si Si Si Si Si Si Si Si Si Si Si Si Si Si Si Si Si Si Si Si Si Si Si Si Si Si Si Si Si Si Si Si Si Si Si Si Si Si Si Si Si Si Si Si Si Si Si Si Si Si Si Si Si Si Si Si Si Si Si Si Si Si Si", "lowest_form_A": [[5.83, -1.08, 0.0], [2.89, -0.89, 1.57], [2.89, -0.89, 24.29], [7.98, 2.88, 0.0], [5.04, 3.08, 1.57], [5.04, 3.08, 24.29], [10.14, 6.85, 0.0], [7.2, 7.05, 1.57], [7.2, 7.05, 24.29], [1.05, 0.14, 0.0], [3.85, -2.56, 0.0], [2.86, 1.69, 1.21], [5.04, 0.48, 1.99], [5.04, 0.48, 23.87], [2.86, 1.69, 24.65], [3.21, 4.11, 0.0], [6.0, 1.41, 0.0], [5.01, 5.66, 1.21], [7.2, 4.45, 1.99], [7.2, 4.45, 23.87], [5.01, 5.66, 24.65], [5.36, 8.08, 0.0], [8.16, 5.38, 0.0], [7.16, 9.62, 1.21], [9.35, 8.41, 1.99], [9.35, 8.41, 23.87], [7.16, 9.62, 24.65], [2.14, 3.31, 2.95], [4.31, -0.4, 4.33], [1.43, -0.13, 5.75], [5.74, 0.13, 7.14], [2.88, 0.38, 8.54], [5.05, -3.31, 9.92], [4.3, 0.86, 11.32], [1.36, 1.15, 12.93], [4.3, 0.86, 14.54], [5.04, -3.31, 15.94], [2.88, 0.38, 17.32], [5.74, 0.13, 18.72], [1.43, -0.13, 20.11], [4.31, -0.4, 21.54], [2.14, 3.31, 22.92], [4.3, 7.28, 2.94], [6.46, 3.57, 4.33], [3.59, 3.84, 5.74], [7.89, 4.1, 7.15], [5.01, 4.36, 8.56], [7.18, 0.65, 9.95], [6.43, 4.84, 11.33], [3.53, 5.0, 12.93], [6.42, 4.84, 14.53], [7.18, 0.65, 15.91], [5.01, 4.36, 17.3], [7.89, 4.1, 18.71], [3.59, 3.84, 20.12], [6.46, 3.57, 21.53], [4.3, 7.28, 22.92], [6.45, 11.25, 2.95], [8.62, 7.54, 4.33], [5.74, 7.8, 5.75], [10.05, 8.06, 7.14], [7.17, 8.33, 8.56], [9.34, 4.63, 9.95], [8.52, 8.85, 11.3], [5.66, 9.01, 12.93], [8.52, 8.85, 14.56], [9.34, 4.63, 15.91], [7.17, 8.33, 17.31], [10.05, 8.06, 18.72], [5.74, 7.8, 20.11], [8.62, 7.54, 21.53], [6.45, 11.25, 22.91], [5.06, -2.06, 2.43], [2.13, 0.74, 3.41], [4.31, 2.17, 3.84], [4.3, -2.95, 4.81], [1.44, 2.44, 5.24], [3.59, 1.26, 6.2], [3.59, -1.27, 6.66], [5.75, -2.44, 7.58], [2.88, 2.95, 8.05], [2.85, -2.17, 9.02], [5.05, -0.75, 9.48], [1.25, 3.63, 11.87], [2.13, -0.49, 10.9], [4.26, -1.67, 11.76], [6.14, -0.16, 12.93], [3.46, 2.5, 12.93], [4.26, -1.67, 14.1], [2.13, -0.49, 14.96], [2.18, 1.99, 15.48], [5.05, -0.75, 16.38], [2.85, -2.17, 16.84], [2.88, 2.95, 17.81], [5.75, -2.44, 18.28], [3.59, -1.27, 19.2], [3.59, 1.26, 19.66], [1.44, 2.44, 20.62], [4.3, -2.95, 21.05], [4.31, 2.17, 22.02], [2.13, 0.74, 22.45], [5.06, -2.06, 23.43], [7.22, 1.9, 2.43], [4.28, 4.71, 3.41], [6.47, 6.14, 3.85], [6.46, 1.02, 4.82], [3.6, 6.41, 5.24], [5.74, 5.24, 6.21], [5.74, 2.7, 6.67], [7.88, 1.53, 7.64], [5.02, 6.92, 8.07], [5.03, 1.79, 9.03], [7.19, 3.22, 9.49], [4.28, 6.03, 10.46], [4.32, 3.46, 10.9], [6.48, 2.26, 11.72], [8.26, 3.81, 12.93], [5.48, 6.51, 12.93], [6.47, 2.26, 14.14], [4.32, 3.46, 14.97], [4.27, 6.03, 15.4], [7.19, 3.22, 16.37], [5.03, 1.79, 16.83], [5.02, 6.92, 17.79], [7.88, 1.53, 18.23], [5.74, 2.7, 19.19], [5.74, 5.24, 19.65], [3.6, 6.41, 20.62], [6.46, 1.02, 21.04], [6.47, 6.14, 22.01], [4.28, 4.71, 22.45], [7.22, 1.9, 23.43], [9.37, 5.87, 2.43], [6.44, 8.68, 3.41], [8.62, 10.11, 3.85], [8.61, 4.98, 4.82], [5.75, 10.38, 5.25], [7.89, 9.2, 6.21], [7.89, 6.66, 6.67], [10.04, 5.48, 7.63], [7.17, 10.89, 8.07], [7.15, 5.76, 9.04], [9.3, 7.17, 9.43], [6.4, 10.01, 10.45], [6.42, 7.45, 10.92], [8.52, 6.23, 11.75], [10.59, 7.6, 13.99], [7.63, 10.52, 12.93], [8.52, 6.23, 14.12], [6.42, 7.45, 14.94], [6.4, 10.01, 15.42], [9.29, 7.17, 16.43], [7.15, 5.76, 16.82], [7.17, 10.89, 17.79], [10.04, 5.48, 18.23], [7.89, 6.66, 19.19], [7.89, 9.2, 19.65], [5.75, 10.38, 20.61], [8.61, 4.98, 21.04], [8.62, 10.11, 22.01], [6.44, 8.68, 22.45], [9.37, 5.87, 23.43], [2.18, 1.99, 10.38]], "top_of_the_easiest_route_A": [[5.83, -1.08, 0.0], [2.89, -0.89, 1.57], [2.89, -0.89, 24.29], [7.98, 2.88, 0.0], [5.04, 3.08, 1.57], [5.04, 3.08, 24.29], [10.14, 6.85, 0.0], [7.2, 7.05, 1.57], [7.2, 7.05, 24.29], [1.05, 0.14, 0.0], [3.85, -2.56, 0.0], [2.86, 1.69, 1.21], [5.04, 0.48, 1.99], [5.04, 0.48, 23.87], [2.86, 1.69, 24.65], [3.21, 4.11, 0.0], [6.0, 1.41, 0.0], [5.01, 5.66, 1.21], [7.2, 4.45, 1.99], [7.2, 4.45, 23.87], [5.01, 5.66, 24.65], [5.36, 8.08, 0.0], [8.16, 5.38, 0.0], [7.16, 9.62, 1.21], [9.35, 8.41, 1.99], [9.35, 8.41, 23.87], [7.16, 9.62, 24.65], [2.13, 3.32, 2.95], [4.29, -0.39, 4.33], [1.41, -0.11, 5.74], [5.71, 0.15, 7.13], [2.83, 0.42, 8.55], [5.0, -3.27, 9.95], [4.23, 0.94, 11.29], [1.39, 1.08, 13.0], [4.33, 0.85, 14.55], [5.08, -3.35, 15.92], [2.92, 0.34, 17.33], [5.77, 0.11, 18.72], [1.46, -0.15, 20.11], [4.32, -0.41, 21.54], [2.15, 3.31, 22.92], [4.29, 7.28, 2.94], [6.45, 3.58, 4.32], [3.57, 3.85, 5.74], [7.86, 4.12, 7.14], [4.98, 4.39, 8.54], [7.14, 0.68, 9.91], [6.4, 4.85, 11.31], [3.6, 5.03, 12.99], [6.47, 4.83, 14.52], [7.21, 0.61, 15.87], [5.06, 4.34, 17.3], [7.91, 4.08, 18.71], [3.61, 3.82, 20.12], [6.47, 3.56, 21.53], [4.31, 7.28, 22.91], [6.44, 11.25, 2.94], [8.6, 7.55, 4.33], [5.72, 7.82, 5.73], [10.02, 8.09, 7.15], [7.13, 8.35, 8.52], [9.3, 4.65, 9.97], [8.35, 8.85, 11.25], [5.67, 9.0, 12.94], [8.62, 8.8, 14.52], [9.38, 4.6, 15.94], [7.2, 8.31, 17.29], [10.08, 8.04, 18.72], [5.77, 7.79, 20.11], [8.63, 7.52, 21.53], [6.46, 11.24, 22.91], [5.05, -2.06, 2.43], [2.12, 0.75, 3.41], [4.3, 2.18, 3.84], [4.28, -2.94, 4.82], [1.42, 2.46, 5.25], [3.56, 1.29, 6.21], [3.55, -1.25, 6.67], [5.71, -2.42, 7.58], [2.83, 2.97, 8.08], [2.8, -2.14, 9.04], [4.97, -0.71, 9.41], [1.13, 4.5, 12.15], [2.13, -0.48, 10.92], [4.91, -1.32, 11.75], [6.37, -0.2, 13.44], [3.45, 2.51, 12.94], [4.28, -1.71, 14.11], [2.16, -0.52, 14.94], [2.24, 1.94, 15.56], [5.07, -0.79, 16.4], [2.89, -2.2, 16.83], [2.91, 2.93, 17.82], [5.78, -2.46, 18.28], [3.62, -1.3, 19.21], [3.61, 1.25, 19.67], [1.46, 2.42, 20.62], [4.32, -2.97, 21.05], [4.33, 2.16, 22.02], [2.14, 0.73, 22.45], [5.07, -2.07, 23.44], [7.21, 1.91, 2.43], [4.27, 4.72, 3.41], [6.45, 6.15, 3.84], [6.44, 1.03, 4.81], [3.58, 6.42, 5.24], [5.72, 5.25, 6.2], [5.72, 2.72, 6.66], [7.86, 1.55, 7.62], [5.0, 6.94, 8.04], [4.98, 1.83, 9.02], [7.15, 3.24, 9.47], [4.29, 6.05, 10.4], [4.28, 3.5, 10.9], [6.43, 2.24, 11.72], [8.31, 3.81, 12.79], [5.59, 6.5, 12.91], [6.52, 2.3, 14.11], [4.37, 3.43, 14.98], [4.33, 6.0, 15.41], [7.24, 3.2, 16.36], [5.07, 1.76, 16.83], [5.06, 6.9, 17.79], [7.92, 1.5, 18.24], [5.77, 2.68, 19.19], [5.76, 5.22, 19.66], [3.62, 6.4, 20.62], [6.47, 1.0, 21.04], [6.48, 6.13, 22.02], [4.29, 4.7, 22.45], [7.22, 1.9, 23.43], [9.36, 5.88, 2.43], [6.43, 8.68, 3.41], [8.61, 10.12, 3.85], [8.59, 5.0, 4.82], [5.73, 10.39, 5.24], [7.86, 9.22, 6.21], [7.87, 6.68, 6.66], [10.01, 5.51, 7.64], [7.14, 10.91, 8.07], [7.14, 5.78, 9.02], [9.28, 7.21, 9.46], [6.33, 10.05, 10.41], [6.37, 7.46, 10.87], [8.55, 6.31, 11.71], [10.7, 7.38, 13.97], [7.65, 10.5, 12.94], [8.59, 6.16, 14.09], [6.5, 7.43, 14.95], [6.46, 9.98, 15.38], [9.34, 7.14, 16.42], [7.2, 5.73, 16.82], [7.21, 10.86, 17.79], [10.07, 5.46, 18.24], [7.92, 6.65, 19.19], [7.92, 9.18, 19.65], [5.77, 10.36, 20.61], [8.62, 4.97, 21.04], [8.63, 10.1, 22.02], [6.45, 8.67, 22.45], [9.38, 5.87, 23.43], [2.08, 2.08, 10.49]]}, "run_times": ["search for forms and paths on the learned potential PET-MAD (163 atoms): 3,814 s on 16 vCPUs (AMD EPYC).", "r²SCAN relaxations of forms, paths and saddles in the DFT code, 12 runs (82 to 163 atoms): 130 to 1,313 s each on 8 vCPUs (AMD EPYC, Intel Xeon).", "search for forms and paths on the learned potential PET-MAD, 7 runs (82 to 163 atoms): 3 to 395 s each on 8 vCPUs (AMD EPYC, Intel Xeon).", "r²SCAN single point, with a search for lower electronic states, in the DFT code, 9 runs (162 to 163 atoms): 23 to 35 s each on one H200.", "PBEsol stresses of the perfect crystal, for its lattice, in the DFT code (3 atoms): 22 s on 16 vCPUs (AMD EPYC).", "PBEsol single point, with a search for lower electronic states, in the DFT code, 3 runs (162 to 163 atoms): 15 to 19 s each on one H200.", "RPBE stresses of the perfect crystal, for its lattice, in the DFT code (3 atoms): 25 s on 16 vCPUs (AMD EPYC).", "RPBE single point, with a search for lower electronic states, in the DFT code, 2 runs (163 atoms): 20 s each on one H200.", "RPBE single point, with a search for lower electronic states, in the DFT code, 3 runs (162 to 433 atoms): 17 to 31 s each on one H100.", "r²SCAN single point, with a search for lower electronic states, in the DFT code, 4 runs (81 to 82 atoms): 164 to 276 s each on 8 vCPUs (AMD EPYC).", "PBEsol single point, with a search for lower electronic states, in the DFT code, 4 runs (81 to 82 atoms): 87 to 134 s each on 8 vCPUs (AMD EPYC, Intel Xeon).", "RPBE single point, with a search for lower electronic states, in the DFT code, 4 runs (81 to 82 atoms): 87 to 156 s each on 8 vCPUs (AMD EPYC).", "r²SCAN relaxation (82 atoms): 42 s on 8 vCPUs (AMD EPYC).", "r²SCAN relaxation (433 atoms): 20 s on one H100.", "r²SCAN single point, with a search for lower electronic states, in the DFT code, 2 runs (432 to 433 atoms): 40 to 51 s each on one H100.", "PBEsol single point, with a search for lower electronic states, in the DFT code, 2 runs (432 to 433 atoms): 28 to 29 s each on one H100."]}